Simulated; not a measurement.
{"subject": "Segregation of Zn to the Σ5 (310)[001] symmetric tilt boundary of Cu (fcc)", "series": ["Guests at the Σ5 (310)[001] symmetric tilt boundary of Cu (fcc), in which the guest changes", "Zn at the grain boundaries of Cu (fcc), in which the boundary changes", "Zn at the Σ5 (310)[001] symmetric tilt boundary of fcc metals, in which the host changes"], "method": "Plane-wave PAW r²SCAN, at a cutoff of 450 eV, with no spin–orbit coupling, zero-point energy or entropy. The periodic cell has 160 sites and one guest for every 0.81 nm² of the boundary, 9.1 Å from its images. Its size is fixed, and its second boundary, whose atoms are held, is 11.6 Å away. The learned potential PET-MAD proposed forms at the boundary from 22 starts. r²SCAN relaxed 6 of those forms, mostly the likeliest to be lowest. The perfect crystal, in a cell of 108 sites, was searched likewise. The starts had the guest both on sites and in holes, and an atom that it replaces goes to the perfect crystal. A guest beside a vacancy wasn't tried, and a large one may lie lower there. Relaxations ran to 0.015 eV/Å, looser than the program's default, on 4 k-points with a Gaussian smearing of 0.25 eV. Each energy is a single point on 32 k-points, at a smearing of 0.15 eV, with a search for lower electronic states, extrapolated to no smearing. In those the program solves a few k-points and interpolates to the rest, which isn't its default, and the search's trials take a coarser mesh. The other cells' meshes are about as dense. The other methods are such single points on r²SCAN's lowest structures, scaled to their own volume of Cu: PBEsol (360 eV, lengths × 0.9964) and RPBE (360 eV, lengths × 1.0269). Neighbours are an element's atoms up to 1.25 times as far as its nearest. A segregation energy is a form's energy less that of the guest's lowest form in the perfect crystal, so a negative one means that the boundary binds it. Whether the guest would dissolve or precipitate isn't tested.", "known_errors": "In our tests on 14 cases in metals, twice the area moved the lowest segregation energy by 0.04 eV on average (6% of the mean size, and at most 0.20 eV), and the change in the work of separation by 0.05 eV on average (5% of the mean size, and at most 0.39 eV). Harder searches on other potentials found a form over 0.05 eV lower, in the bulk or at the boundary, in none of 40 random cases, and on the faces in 1 of 40.", "lab_check": "This sort missed its lab check, of segregation energies in metals. Differences between guests' enthalpies in one metal were off by 0.43 eV, or 139% of their measured size. The median of three of our higher-energy boundaries stood for a polycrystal. Ours is the lowest site's energy at 0 K, while a measurement is made hot, and averages over many sites.", "clean_boundary": {"method": "r²SCAN", "crystal": "fcc", "sigma": 5, "disorientation_deg": 36.87, "energy_J_m2": 0.972, "excess_volume_A": 0.33, "work_of_separation_J_m2": 2.82, "roomiest_hole_radius_A": 2.03, "roomiest_hole_radius_in_the_bulk_A": 1.79, "repeat_in_coincidence_cells": 1, "found_by": "A search of 1,189 trials on interatomic potentials, ranked by the learned PET-MAD, varied the grains' slide, the boundary's number of atoms and its repeat, at the crystal's composition. r²SCAN relaxed the lowest candidates, and this is the lowest of those that ended soundly, or the simplest that ties with it."}, "in_the_perfect_crystal": [{"form": "in place of Cu", "r²SCAN": {"site_without_the_guest": {"neighbours": "12 Cu at a mean 2.53 Å", "Voronoi_volume_A3": 11.4}, "guest_to_neighbours_A": {"Cu": [2.54, 2.54, 2.54, 2.54, 2.54, 2.54, 2.54, 2.54, 2.54, 2.54, 2.54, 2.54]}, "guest_Voronoi_volume_A3": 11.6, "largest_move_of_the_host_A": 0.02, "guest_Bader_charge_e": 0.24}}], "at_the_boundary": [{"form": "in place of Cu, on the plane (the roomiest site)", "such_places_per_nm2": 4.95, "r²SCAN": {"site_without_the_guest": {"neighbours": "14 Cu at a mean 2.75 Å", "Voronoi_volume_A3": 14.1}, "guest_to_neighbours_A": {"Cu": [2.58, 2.59, 2.65, 2.66, 2.66, 2.66, 2.84, 2.84, 2.85, 2.85, 2.85, 2.85, 2.9, 2.9]}, "guest_Voronoi_volume_A3": 14.4, "largest_move_of_the_host_A": 0.03, "guest_Bader_charge_e": 0.35, "segregation_energy_eV": -0.18}}, {"form": "in place of Cu, 1.1 Å from the plane", "such_places_per_nm2": 9.89, "r²SCAN": {"site_without_the_guest": {"neighbours": "10 Cu at a mean 2.49 Å", "Voronoi_volume_A3": 11.9}, "guest_to_neighbours_A": {"Cu": [2.31, 2.44, 2.46, 2.47, 2.47, 2.53, 2.55, 2.55, 2.67, 2.67]}, "guest_Voronoi_volume_A3": 12.3, "largest_move_of_the_host_A": 0.05, "guest_Bader_charge_e": 0.19, "segregation_energy_eV": -0.09}}, {"form": "in place of Cu, on the plane (the tightest site)", "such_places_per_nm2": 4.95, "r²SCAN": {"site_without_the_guest": {"neighbours": "10 Cu at a mean 2.47 Å", "Voronoi_volume_A3": 11.4}, "guest_to_neighbours_A": {"Cu": [2.43, 2.43, 2.45, 2.45, 2.45, 2.45, 2.56, 2.56, 2.58, 2.58]}, "guest_Voronoi_volume_A3": 11.8, "largest_move_of_the_host_A": 0.06, "guest_Bader_charge_e": 0.14, "segregation_energy_eV": -0.08}}, {"form": "in place of Cu, 1.6 Å from the plane", "such_places_per_nm2": 9.89, "r²SCAN": {"site_without_the_guest": {"neighbours": "11 Cu at a mean 2.54 Å", "Voronoi_volume_A3": 12.2}, "guest_to_neighbours_A": {"Cu": [2.44, 2.44, 2.54, 2.54, 2.55, 2.55, 2.57, 2.58, 2.58, 2.59, 2.84]}, "guest_Voronoi_volume_A3": 12.6, "largest_move_of_the_host_A": 0.05, "guest_Bader_charge_e": 0.27, "segregation_energy_eV": -0.06}}, {"form": "in place of Cu, 2.1 Å from the plane", "such_places_per_nm2": 9.89, "r²SCAN": {"site_without_the_guest": {"neighbours": "12 Cu at a mean 2.56 Å", "Voronoi_volume_A3": 11.8}, "guest_to_neighbours_A": {"Cu": [2.42, 2.44, 2.53, 2.53, 2.54, 2.55, 2.57, 2.57, 2.58, 2.58, 2.86, 2.87]}, "guest_Voronoi_volume_A3": 12.2, "largest_move_of_the_host_A": 0.06, "guest_Bader_charge_e": 0.24, "segregation_energy_eV": -0.04}}, {"form": "in place of Cu, 2.7 Å from the plane", "such_places_per_nm2": 9.89, "r²SCAN": {"site_without_the_guest": {"neighbours": "12 Cu at a mean 2.55 Å", "Voronoi_volume_A3": 11.6}, "guest_to_neighbours_A": {"Cu": [2.45, 2.46, 2.52, 2.52, 2.52, 2.54, 2.54, 2.58, 2.58, 2.58, 2.58, 2.92]}, "guest_Voronoi_volume_A3": 11.9, "largest_move_of_the_host_A": 0.06, "guest_Bader_charge_e": 0.24, "segregation_energy_eV": -0.03}}], "lowest_form": {"segregation_energy_eV": {"r²SCAN": -0.18, "PBEsol": -0.19, "RPBE": -0.17}, "agreement": "The methods agree on the sign. In r²SCAN, PBEsol and RPBE the boundary binds the guest. They span 0.02 eV, or 11% of the largest."}, "cohesion": {"method": "The cell is parted at the weakest cut that was found for the clean boundary (others may be as weak) by 13 Å of vacuum, with a dipole correction, and relaxed. The change in the work of separation is the guest's energy on the faces less that in its lowest form at the boundary (Rice and Wang's measure), so a positive one strengthens it and a negative one embrittles it. This is ideal brittle parting, with no plasticity, and it matters only as far as the guest gathers there. r²SCAN relaxed 4 of the potential's forms on the faces.", "lab_check": "This sort passed its lab check, of the sign of a guest's effect on cohesion in metals. Most of those measurements are loose, and the size of the change is unchecked.", "with_the_guest_in_its_lowest_form_on_or_just_under_either_face": {"form": "in place of Cu, in the outermost plane of a face", "r²SCAN": {"site_without_the_guest": {"neighbours": "6 Cu at a mean 2.46 Å"}, "guest_to_neighbours_A": {"Cu": [2.47, 2.47, 2.49, 2.51, 2.51, 2.54]}, "largest_move_of_the_host_A": 0.04, "guest_Bader_charge_e": 0.18, "change_in_work_function_eV": -0.04, "segregation_energy_eV": -0.34}, "change_in_work_of_separation_eV_per_guest": {"r²SCAN": -0.16, "PBEsol": -0.17, "RPBE": -0.12}, "at_this_coverage": {"r²SCAN": {"J_m2": -0.03, "percent_of_the_clean_work": -1.1}}, "agreement": "The methods agree on the sign. In r²SCAN, PBEsol and RPBE it lowers the work of separation of the boundary. They span 0.05 eV, or 29% of the largest."}, "with_the_guest_left_where_that_cut_finds_it": {"form": "in place of Cu, 0.4 Å beneath the outermost plane of a face, though open to the vacuum", "r²SCAN": {"site_without_the_guest": {"neighbours": "8 Cu at a mean 2.49 Å"}, "guest_to_neighbours_A": {"Cu": [2.5, 2.5, 2.52, 2.52, 2.56, 2.56, 2.56, 2.59]}, "largest_move_of_the_host_A": 0.04, "guest_Bader_charge_e": 0.19, "change_in_work_function_eV": -0.03, "segregation_energy_eV": -0.25}, "change_in_work_of_separation_eV_per_guest": {"r²SCAN": -0.08, "PBEsol": -0.07, "RPBE": -0.04}, "at_this_coverage": {"r²SCAN": {"J_m2": -0.02, "percent_of_the_clean_work": -0.6}}, "agreement": "In r²SCAN and PBEsol it lowers the work of this parting, which isn't the easiest. In RPBE the value is within 0.05 eV of zero. They span 0.04 eV, or 50% of the largest."}}, "structure": {"about": "The lowest form at the boundary, relaxed in r²SCAN, in Å, from the guest outwards. The boundary is normal to z.", "cell": [[7.151, 5.654, 0.0], [-7.151, 5.654, 0.0], [0.0, 0.0, 23.268]], "atoms": "Zn 0.00 0.00 0.00; Cu -1.79 -1.86 0.00; Cu 1.80 -1.86 0.00; Cu 1.80 1.58 -1.15; Cu -1.80 1.57 1.15; Cu -1.80 1.57 -1.15; Cu 1.80 1.58 1.16; Cu 0.00 -2.37 -1.57; Cu 0.00 -2.37 1.57; Cu 1.79 -0.66 -2.11; Cu -1.80 -0.66 -2.11; Cu 1.79 -0.66 2.11; Cu -1.80 -0.66 2.11; Cu 0.00 1.01 -2.72; Cu 0.00 1.01 2.72; Cu 3.58 -0.01 0.00; Cu -3.58 -0.01 0.00; Cu 0.00 3.30 -1.56; Cu 0.00 3.30 1.57; Cu 0.00 -1.24 -3.83; Cu 0.00 -1.24 3.83; Cu -1.79 3.81 0.00; Cu 1.79 3.81 0.00; Cu 3.57 -2.36 -1.57; Cu -3.57 -2.36 1.57; Cu -3.58 -2.36 -1.57; Cu 3.57 -2.36 1.57; Cu 3.58 1.00 -2.72; Cu -3.58 1.00 2.72; Cu -3.58 1.00 -2.71; Cu 3.58 1.00 2.72; Cu 1.79 -4.09 -1.15; Cu -1.79 -4.09 -1.15; Cu -1.79 -4.09 1.15; Cu 1.79 -4.09 1.15; Cu 1.79 2.74 -3.30; Cu -1.79 2.74 -3.30; Cu -1.79 2.74 3.30; Cu 1.79 2.74 3.30; Cu 1.79 -2.92 -3.29; Cu -1.79 -2.92 -3.29; Cu 1.79 -2.92 3.30; Cu -1.79 -2.92 3.30; Cu 1.79 0.45 -4.40; Cu -1.79 0.45 -4.40; Cu 1.79 0.45 4.40; Cu -1.79 0.45 4.40; Cu 3.57 -1.24 -3.84; Cu 0.00 -4.66 -2.71; Cu 3.58 -1.24 3.84; Cu 0.00 -4.66 2.71; Cu -3.58 -1.24 -3.84; Cu -3.58 -1.24 3.84; Cu 0.00 2.15 -4.98; Cu 0.00 2.15 4.98; Cu 0.00 5.64 0.00; Cu 5.36 -0.66 -2.10; Cu 5.36 -0.66 2.11; Cu -5.36 -0.66 -2.10; Cu -5.36 -0.66 2.11; Cu 0.00 4.41 -3.83; Cu 0.00 4.41 3.84; Cu 0.00 -3.50 -4.97; Cu 0.00 -3.50 4.98; Cu 1.78 -1.80 -5.54; Cu -1.79 -1.80 -5.54; Cu 0.00 -0.12 -6.10; Cu 1.78 -1.80 5.55; Cu 0.00 -0.12 6.10; Cu -1.79 -1.80 5.55; Cu 3.57 2.15 -4.98; Cu -3.58 2.15 -4.98; Cu 3.58 2.15 4.98; Cu -3.58 2.15 4.98; Cu 5.36 0.45 -4.40; Cu 5.36 0.45 4.40; Cu -5.37 0.45 -4.40; Cu -5.37 0.45 4.40; Cu 1.79 3.85 -5.54; Cu -1.79 3.85 -5.54; Cu 1.78 3.85 5.55; Cu -1.79 3.85 5.55; Cu 3.57 -0.12 -6.10; Cu 3.57 -0.12 6.10; Cu -3.58 -0.12 -6.10; Cu -3.58 -0.12 6.10; Cu 1.79 1.58 -6.66; Cu -1.79 1.58 -6.66; Cu 1.79 1.58 6.67; Cu -1.79 1.58 6.67; Cu 0.00 -2.37 -7.24; Cu 0.00 -2.37 7.25; Cu 0.00 3.28 -7.24; Cu 0.00 3.28 7.25; Cu 1.78 -4.07 -6.66; Cu -1.79 -4.07 -6.66; Cu 1.78 -4.07 6.67; Cu -1.79 -4.07 6.67; Cu 1.78 -0.68 -7.80; Cu -1.79 -0.68 -7.80; Cu 1.78 -0.68 7.81; Cu -1.79 -0.68 7.81; Cu 0.00 5.54 -6.10; Cu 0.00 5.54 6.10; Cu -0.01 0.99 -8.34; Cu 0.00 1.00 8.35; Cu 3.57 -2.37 -7.24; Cu 3.57 -2.37 7.25; Cu -3.58 -2.37 -7.24; Cu -3.58 -2.37 7.25; Cu 3.57 0.99 -8.34; Cu 3.57 1.00 8.35; Cu -3.58 0.99 -8.34; Cu -3.58 1.00 8.35; Cu 5.36 -0.68 -7.81; Cu 5.36 -0.68 7.81; Cu -5.37 -0.68 -7.81; Cu -5.37 -0.68 7.81; Cu 1.78 2.74 -8.93; Cu -1.79 2.74 -8.93; Cu 1.78 2.73 8.93; Cu -1.79 2.74 8.93; Cu -0.01 -4.66 -8.34; Cu 0.00 -4.66 8.35; Cu 1.78 -2.92 -8.93; Cu -1.79 -2.92 -8.93; Cu 1.78 -2.92 8.93; Cu -1.79 -2.92 8.93; Cu 0.00 -1.26 -9.53; Cu 0.00 -1.26 9.54; Cu 1.78 0.44 -10.07; Cu -1.79 0.44 -10.07; Cu 1.78 0.44 10.07; Cu -1.79 0.44 10.07; Cu 3.57 -1.26 -9.53; Cu 3.57 -1.26 9.54; Cu -3.58 -1.26 -9.53; Cu -3.58 -1.26 9.54; Cu -0.01 4.40 -9.53; Cu 0.00 4.40 9.54; Cu -0.01 2.17 -10.48; Cu -0.01 2.17 10.49; Cu -0.01 -3.49 -10.48; Cu -0.01 -3.49 10.49; Cu 3.57 2.17 -10.48; Cu -3.58 2.17 -10.48; Cu 3.57 2.17 10.49; Cu -3.58 2.17 10.49; Cu 5.36 0.44 -10.07; Cu 5.36 0.44 10.07; Cu -5.37 0.44 -10.07; Cu -5.37 0.44 10.07; Cu -0.01 -0.07 -11.63; Cu 1.78 -1.90 -11.63; Cu -1.79 -1.90 -11.63; Cu 3.57 -0.07 -11.63; Cu -3.58 -0.07 -11.63; Cu 1.78 3.75 -11.63; Cu -1.79 3.75 -11.63; Cu -0.01 5.59 -11.63"}, "run_times": ["relaxations with the learned potential PET-MAD, which propose the guest's sites, 3 runs (108 to 160 atoms): 108 to 243 s each on 16 vCPUs (AMD EPYC).", "r²SCAN relaxation, 12 runs (108 to 160 atoms): 78 to 370 s each on 8 vCPUs (AMD EPYC).", "r²SCAN single point, with a search for lower electronic states, in the DFT code, 7 runs (108 to 160 atoms): 354 to 1,458 s each on 16 vCPUs (AMD EPYC).", "r²SCAN single point, with a search for lower electronic states, in the DFT code, 5 runs (108 to 161 atoms): 32 to 87 s each on one H200.", "PBEsol stresses of the perfect crystal, for its lattice, in the DFT code (1 atoms): 4 s on 16 vCPUs (AMD EPYC).", "PBEsol single point, with a search for lower electronic states, in the DFT code, 2 runs (108 atoms): 319 to 584 s each on 8 vCPUs (AMD EPYC).", "RPBE stresses of the perfect crystal, for its lattice, in the DFT code (1 atoms): 5 s on 16 vCPUs (AMD EPYC).", "RPBE single point, with a search for lower electronic states, in the DFT code, 2 runs (108 atoms): 466 to 612 s each on 8 vCPUs (AMD EPYC).", "PBEsol single point, with a search for lower electronic states, in the DFT code, 2 runs (160 atoms): 692 to 970 s each on 16 vCPUs (AMD EPYC).", "PBEsol single point, with a search for lower electronic states, in the DFT code, 2 runs (160 atoms): 26 to 32 s each on one H100.", "RPBE single point, with a search for lower electronic states, in the DFT code, 2 runs (160 atoms): 882 to 917 s each on 16 vCPUs (AMD EPYC).", "RPBE single point, with a search for lower electronic states, in the DFT code, 3 runs (160 atoms): 26 to 39 s each on one H200.", "r²SCAN relaxation (160 atoms): 147 s on 16 vCPUs (AMD EPYC).", "r²SCAN relaxation, 5 runs (160 to 161 atoms): 13 to 14 s each on one H200.", "r²SCAN single point, with a search for lower electronic states, in the DFT code (160 atoms): 73 s on one H100.", "PBEsol single point, with a search for lower electronic states, in the DFT code (160 atoms): 31 s on one H200."]}